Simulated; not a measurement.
{"series": "Paramagnetic pairs with Pt on a site of Si in silicon, at the charge +1", "what_changes": "its partner (a small v is a vacancy)", "about": "These values are gathered from the members' own records, and the series may have further members that aren't given here. A pair of members is compared in the methods that have both. The methods disagree on it if two put it in opposite orders, each by more than any stated margin, and it's otherwise too close to tell if one is within that margin. Signs are counted likewise. A percentage is null where the mean size is within the margin. Agreement between methods doesn't show that they're right.", "quantities": [{"quantity": "the principal hyperfine coupling of ²⁹Si, for the shell and along the axis where it's largest in HSE06, in MHz", "methods_and_checks": ["These are calculated by DFT in VASP, in HSE06, a dielectric-dependent PBE0, r²SCAN and PBEsol, all at HSE06's static structure, with no spin–orbit coupling. Even in the hybrids, a small isotropic part can be off by tens of per cent or more for that reason, as each record's tests on radicals show. Each cell has one k-point. For the same spin density a coupling goes as 1/S. Against measured couplings, HSE06's median error in size was 7% for nuclei other than transition-metal guests' own, which passed our check, and 39% for those, which missed it: d³ and d⁵ ions were too small, and the d⁷ and d⁸ ions of Co, Ni and Cu too large."], "members": [{"member": "C_i, S = 1/2", "note": "In PBEsol this coupling differs between the one k-point and a mesh by 15% of the larger.", "HSE06": -56.1, "DD-PBE0": -55.1, "r²SCAN": -61.5, "PBEsol": -55.2}, {"member": "O_i, S = 1/2", "note": "the PAW file's error in its metal's a is large; its spin is spread widely", "HSE06": -53.2, "DD-PBE0": -42.5, "r²SCAN": -52.1, "PBEsol": -35.3}, {"member": "S_Si, S = 1/2", "note": "the PAW file's error in its metal's a is large. In PBEsol this coupling differs between the one k-point and a mesh by 36% of the larger."}, {"member": "Se_Si, S = 1/2", "note": "its one k-point may be rough; the PAW file's error in its metal's a is large. In PBEsol this coupling differs between the one k-point and a mesh by 49% of the larger.", "HSE06": -120.0, "DD-PBE0": -103.0, "r²SCAN": -112.0}, {"member": "Sn_Si, S = 1/2", "note": "its own record has a further note; the PAW file's error in its metal's a is large. The energy changes little in HSE06 as the spin is shared otherwise among its atoms, so a real centre may share it otherwise, or show an average. In PBEsol this coupling differs between the one k-point and a mesh by 11% of the larger.", "HSE06": -93.4, "DD-PBE0": -79.1, "r²SCAN": -90.8}, {"member": "Te_Si, S = 1/2", "note": "its own record has a further note; the PAW file's error in its metal's a is large. The energy changes little in HSE06 as the spin is shared otherwise among its atoms, so a real centre may share it otherwise, or show an average. In PBEsol this coupling differs between the one k-point and a mesh by 15% of the larger.", "HSE06": -110.0, "DD-PBE0": -93.6, "r²SCAN": -104.0, "PBEsol": -74.1}]}]}